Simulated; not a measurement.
{"series": "Interstitials at the I2 stacking fault on (0 0 0 1) in hcp Os", "what_changes": "the guest", "about": "These values are gathered from the members' own records, and the series may have further members that aren't given here. A pair of members is compared in the methods that have both. The methods disagree on it if two put it in opposite orders, each by more than any stated margin, and it's otherwise too close to tell if one is within that margin. Signs are counted likewise. A percentage is null where the mean size is within the margin. Agreement between methods doesn't show that they're right.", "quantities": [{"quantity": "the segregation energy on the lowest site found in the fault's own layers, in eV", "methods_and_checks": ["Each energy is against a site far from the fault, and is negative where the fault binds the guest. r²SCAN relaxed a member in the DFT code, with plane waves and PAW, and any other functional is a single point on that structure, scaled to its own volume but for HSE06 and TASK. These segregation energies haven't been checked against measurements."], "members": [{"member": "interstitial H", "r2SCAN": -0.235, "PBEsol": -0.228, "RPBE": -0.217}, {"member": "interstitial He", "r2SCAN": -0.529, "PBEsol": -0.523, "RPBE": -0.543}, {"member": "interstitial B", "r2SCAN": -1.833, "PBEsol": -1.758, "RPBE": -1.686}, {"member": "interstitial C", "r2SCAN": -1.998, "PBEsol": -1.922, "RPBE": -1.827}, {"member": "interstitial N", "r2SCAN": -1.418, "PBEsol": -1.512, "RPBE": -1.266}, {"member": "interstitial O", "r2SCAN": -1.698, "PBEsol": -1.565, "RPBE": -1.534}, {"member": "interstitial F", "r2SCAN": -2.376, "PBEsol": -2.218, "RPBE": -2.182}], "agreement": {"margin": 0.01, "all methods": {"on_each_member's_sign": {"agree": 7, "disagree": 0}, "on_each_pair's_order": {"agree": 21, "disagree": 0}}, "PBEsol against r2SCAN": {"on_each_member's_sign": {"agree": 7, "disagree": 0}, "on_each_pair's_order": {"agree": 21, "disagree": 0}, "mean_difference": 0.0516, "mean_absolute_difference_as_percent_of_the_mean_size": 5.4, "mean_absolute_difference_in_changes_between_members_as_percent_of_their_mean_size": 11.0}, "RPBE against r2SCAN": {"on_each_member's_sign": {"agree": 7, "disagree": 0}, "on_each_pair's_order": {"agree": 21, "disagree": 0}, "mean_difference": 0.119, "mean_absolute_difference_as_percent_of_the_mean_size": 8.5, "mean_absolute_difference_in_changes_between_members_as_percent_of_their_mean_size": 9.7}}}]}